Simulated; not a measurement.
{"material": "R-3m HgIn(11-20) on Aea2 Si₂CN₄(100)", "family": "metals on semiconductors and insulators", "design": {"substrate": "Si2CN4", "film": "HgIn", "fit": 1}, "method": "One abrupt interface between two stoichiometric slabs in vacuum, at 0 K, with the film strained to the substrate. Indices are on the axes of each space group's standard setting. Each crystal was relaxed beforehand in r²SCAN+rVV10 in VASP. The learned potential PET-MAD ranked its faces and endings, and with D3 chose the arrangement, and but for magnetic metals and some other magnets set the film's thinning and inner displacements and each slab's far face, which DFT holds as they are. r²SCAN+rVV10 in our DFT code (PAW, 480 eV, dipole correction) relaxed up to 6 Å on each side of the interface, and the same atoms of each slab alone, for up to three pairs of endings. The values are those of the pair with the highest work of separation less the cost of its two cuts, which is the potential's less what the bare slabs gain in DFT. Band edges are those of the unstrained bulk crystals in HSE06, plus any spin–orbit shift from r²SCAN in VASP, lined up by the atoms' potentials in each slab's middle, and followed to the interface along any field there.", "check_against_measurements": {"summary": "The barriers were compared with published measurements on 249 pairs, whatever face was measured and with a pair's two barriers related by its measured gap, and were 0.45 eV off for electrons and 0.53 for holes (root mean square), with the largest misses on wide gaps. Their differences between two substrates under one metal beat predicting none, though for electrons only narrowly without the gaps of over 5 eV, but those between two metals on one substrate didn't: they were 0.44 eV off against 0.38, though 70% of those measured at 0.2 eV or more had the right sign. The works were compared with those of 62 pairs, mostly from liquid drops on ceramics or glass and then raised by 28% (the median by which the solid metals' calculated surface energies exceed their liquids' measured surface tensions), and were 0.76 J/m² too high on average, most of all on nitrides, SiC and diamond, and their differences were worse than predicting none (1.04 against 0.54 J/m²). The dipole is unchecked. Where two metals' barriers were calculated to differ by 0.65 eV or more, the measured difference was typically a third of that, so a ranking of metals is the calculation's, and may not hold in real contacts. The 25 electron barriers that were calculated at 0.6 eV or less, with 1.5 eV or more for holes, were 0.5 eV too low on average. About a fifth of the library was added after this comparison: most of its magnets, ordered alloys and semimetals, every crystal of over 24 atoms, and those with Pr, Nd or a noble gas. Eleven electron barriers with those metals, seven of them Cr's, were then 0.77 eV off, or 0.43 without Cr on BN, which was 2.2 eV too low. Three more were stopped unfinished.", "properties": {"electron barrier": {"bar": "missed, with an error in a change of substrate of 0.63 eV, against a bar of 0.40 and 1.31 for predicting no change", "least_change_taken_as_resolved": "0.65 eV"}, "hole barrier": {"bar": "missed, with an error in a change of substrate of 0.80 eV, against a bar of 0.40 and 1.71 for predicting no change", "least_change_taken_as_resolved": "0.8 eV"}}, "failed": {"a barrier's change between two metals on one substrate": "an error of 0.44 eV, against a bar of 0.40 and 0.38 for predicting no change", "work of separation": "an error in a change of 1.04 J/m², against a bar of 0.45 and 0.54 for predicting no change"}}, "known_limit": "Against measurements of liquid metals on crystals with a gap, this method's works of separation did worse than predicting no change. They are those of ideal, clean faces, and can be many times the measured ones, above all on diamond, SiC and nitrides. Our DFT code often warns that a k-mesh, which is shifted off Γ, lacks the crystal's symmetry. For 107 bulk crystals with that warning, the HSE06 gaps were within 0.1 eV of VASP's. Its effect on the slabs is untested.", "warnings": ["Nothing tests how far the two crystals would react in time, or whether this interface could be grown. Other faces, endings or oxygen contents can give very different values."], "caution": "Some of these results are doubtful; see the notes after them.", "substrate": {"formula": "Si2CN4", "space_group": "Aea2", "lattice_lengths_A": [5.447, 13.937, 4.835], "face": "(100)", "cells_in_the_ending": 1, "outer_planes_before_relaxing": "SiN, CN₂ at 0.7 Å, SiN at 1.3 Å, SiN at 2.8 Å", "on_the_relaxed_bare_face": "each element's outermost atom lies at a depth of 0.0 Å for N, 0.4 Å for C and 0.5 Å for Si", "hse06_gap_eV": 5.77, "r2scan_rvv10_gap_without_spin_orbit_coupling_eV": 4.9, "spin_orbit_coupling_included": false, "bare_ionisation_energy_eV": 7.69, "bare_electron_affinity_eV": 1.92}, "film": {"formula": "HgIn", "space_group": "R-3m", "lattice_lengths_A": [3.67, 3.67, 12.975], "face": "(11-20)", "cells_in_the_ending": 1, "outer_planes_before_relaxing": "HgIn, HgIn at 1.8 Å", "on_the_relaxed_bare_face": "each element's outermost atom lies at a depth of 0.0 Å for Hg and 0.2 Å for In", "note": "The lattice lengths are the unstrained crystal's, and the bare levels the strained film's.", "bare_work_function_eV": 4.06}, "fit": "5 cells of HgIn(11-20) on 4 of Si₂CN₄(100), with [4-40-1] along [001], in 134.8 Å² and 266 atoms; the film is strained by +1.8% and −3.6% in the plane and +1.5% along its normal", "values": {"electron_barrier_eV": 3.4, "hole_barrier_eV": 2.37, "work_of_separation_J_per_m2": 0.9, "shortest_distance_across_A": 2.18, "interface_dipole_eV": -1.26}, "standard_errors": {}, "definitions": {"electron_barrier_eV": "The substrate's conduction edge less the Fermi level.", "hole_barrier_eV": "The Fermi level less the substrate's valence edge.", "work_of_separation_J_per_m2": "The energy to part the interface into two relaxed slabs, with the film still strained.", "shortest_distance_across_A": "The shortest distance between an atom of the substrate and one of the film.", "interface_dipole_eV": "How far joining raises the film's levels against the substrate's, from where a common vacuum level puts them."}, "search": ["the learned potential PET-MAD, with D3's dispersion, relaxed 32 placings, and has a work of separation of 0.94 J/m² for this one", "Si₂CN₄ ends, before relaxing and in one cell of its face, in SiN, CN₂ at 0.7 Å, SiN at 1.3 Å, SiN at 2.8 Å", "HgIn ends, before relaxing and in one cell of its face, in HgIn, HgIn at 1.8 Å"], "other_endings": [], "bonding": "shortest distance across 2.18 Å (In–N, the film's atom first); contacts within 1.17 times their covalent radii and 0.7 Å of both atoms' shortest: In–N 3.7 per nm² at 2.18–2.45 Å, Hg–Si 1.5 per nm² at 2.49–2.56 Å, In–Si 1.5 per nm² at 2.59–2.66 Å", "structure": {"cell_A": [[-9.67, 0.0, 0.0], [0.0, -13.937, 0.0], [0.0, 0.0, 44.8]], "symbols": "N Si N C N Si N N Si N C N Si N N Si N C N Si N N Si N C N Si N N Si N C N Si N N Si N C N Si N N Si N C N Si N N Si N C N Si N N Si N C N Si N N Si N C N Si N N Si N C N Si N N Si N C N Si N N Si N C N Si N N Si N C N Si N N Si N C N Si N N Si N C N Si N N Si N C N Si N N Si N C N Si N N Si N C N Si N N Si N C N Si N N Si N C N Si N N Si N C N Si N N Si N C N Si N N Si N C N Si N N Si N C N Si N N Si N C N Si N N Si N C N Si N N Si N C N Si N Hg In Hg In Hg In Hg In Hg In Hg In Hg In Hg In Hg In Hg In Hg In Hg In Hg In Hg In Hg In Hg In Hg In Hg In Hg In Hg In Hg In Hg In Hg In Hg In Hg In Hg In Hg In Hg In Hg In Hg In Hg In Hg In Hg In Hg In Hg In", "substrate_atoms": 196, "positions_from_the_learned_potential_A": [[-3.15, -4.29, 7.09], [-4.64, -4.64, 7.59], [-5.37, -6.13, 7.52], [-5.12, -7.33, 7.55], [-2.57, -1.54, 7.58], [-2.44, -3.18, 8.11], [-5.59, -3.47, 8.39], [-3.16, -3.23, 9.72], [-4.83, -2.87, 9.84], [-5.11, -1.2, 10.03], [-2.63, -7.01, 10.33], [-2.65, -5.84, 10.61], [-2.41, -4.18, 10.95], [-5.58, -3.78, 11.11], [-3.15, -3.8, 12.46], [-4.83, -4.15, 12.62], [-5.11, -5.77, 13.0], [-5.08, -6.97, 13.14], [-2.69, -1.2, 13.28], [-2.41, -2.82, 13.67], [-5.57, -3.17, 13.82], [-3.15, -3.17, 15.19], [-4.83, -2.82, 15.34], [-5.11, -1.2, 15.73], [-2.66, -6.97, 15.87], [-2.69, -5.77, 16.01], [-2.41, -4.15, 16.39], [-5.57, -3.8, 16.55], [-3.15, -3.8, 17.91], [-4.83, -4.15, 18.06], [-5.11, -5.77, 18.45], [-5.08, -6.97, 18.59], [-2.69, -1.2, 18.73], [-2.41, -2.82, 19.12], [-5.57, -3.17, 19.27], [-3.16, -3.18, 20.63], [-4.83, -2.77, 20.78], [-5.04, -1.11, 21.1], [-2.63, -6.93, 21.38], [-2.63, -5.75, 21.63], [-2.41, -4.09, 21.88], [-5.57, -3.72, 22.05], [-3.15, -3.61, 23.4], [-4.81, -4.0, 23.58], [-4.88, -5.71, 23.94], [-5.05, -6.85, 24.25], [-2.37, -0.91, 23.45], [-2.31, -2.41, 24.34], [-5.64, -3.18, 24.82], [-0.73, -11.26, 7.09], [-2.22, -11.6, 7.59], [-2.95, -13.1, 7.52], [-2.7, -0.37, 7.55], [-0.15, -8.51, 7.58], [-0.02, -10.15, 8.11], [-3.17, -10.44, 8.39], [-0.74, -10.2, 9.72], [-2.42, -9.83, 9.84], [-2.69, -8.17, 10.03], [-0.22, -0.04, 10.33], [-0.23, -12.81, 10.61], [-9.67, -11.15, 10.95], [-3.16, -10.75, 11.11], [-0.74, -10.77, 12.46], [-2.41, -11.12, 12.62], [-2.69, -12.74, 13.0], [-2.66, 0.0, 13.14], [-0.27, -8.16, 13.28], [-9.66, -9.78, 13.67], [-3.15, -10.14, 13.82], [-0.74, -10.14, 15.19], [-2.41, -9.78, 15.34], [-2.69, -8.16, 15.73], [-0.24, 0.0, 15.87], [-0.27, -12.74, 16.01], [-9.66, -11.12, 16.39], [-3.15, -10.77, 16.55], [-0.74, -10.77, 17.91], [-2.41, -11.12, 18.06], [-2.69, -12.74, 18.45], [-2.66, 0.0, 18.59], [-0.27, -8.16, 18.73], [-9.66, -9.78, 19.12], [-3.15, -10.14, 19.27], [-0.75, -10.13, 20.63], [-2.42, -9.75, 20.77], [-2.69, -8.11, 21.14], [-0.19, -13.9, 21.32], [-0.25, -12.73, 21.59], [-9.65, -11.08, 21.85], [-3.15, -10.74, 21.99], [-0.73, -10.66, 23.36], [-2.42, -10.92, 23.54], [-2.75, -12.55, 24.1], [-2.52, -13.69, 23.72], [-0.28, -7.93, 23.68], [-0.01, -9.48, 24.38], [-3.1, -9.87, 24.68], [-7.99, -4.29, 7.09], [-9.48, -4.64, 7.59], [-0.53, -6.13, 7.52], [-0.29, -7.33, 7.55], [-7.4, -1.54, 7.58], [-7.27, -3.18, 8.11], [-0.75, -3.47, 8.39], [-7.99, -3.23, 9.72], [-9.67, -2.87, 9.84], [-0.27, -1.2, 10.03], [-7.47, -7.01, 10.33], [-7.48, -5.84, 10.61], [-7.25, -4.18, 10.95], [-0.75, -3.78, 11.11], [-7.99, -3.8, 12.46], [-9.66, -4.15, 12.62], [-0.27, -5.77, 13.0], [-0.24, -6.97, 13.14], [-7.53, -1.2, 13.28], [-7.25, -2.82, 13.67], [-0.74, -3.17, 13.82], [-7.99, -3.17, 15.19], [-9.66, -2.82, 15.34], [-0.27, -1.2, 15.73], [-7.5, -6.97, 15.87], [-7.53, -5.77, 16.01], [-7.25, -4.15, 16.39], [-0.74, -3.8, 16.55], [-7.99, -3.8, 17.91], [-9.66, -4.15, 18.06], [-0.27, -5.77, 18.45], [-0.24, -6.97, 18.59], [-7.53, -1.2, 18.73], [-7.25, -2.82, 19.12], [-0.74, -3.17, 19.27], [-7.99, -3.2, 20.63], [-9.65, -2.79, 20.76], [-0.17, -1.13, 21.07], [-7.45, -6.93, 21.4], [-7.49, -5.76, 21.71], [-7.25, -4.09, 21.9], [-0.75, -3.7, 22.01], [-8.0, -3.54, 23.37], [-0.01, -3.89, 23.56], [-0.2, -5.54, 24.03], [-0.22, -6.73, 23.84], [-7.04, -0.9, 23.79], [-7.15, -2.48, 24.44], [-0.74, -2.88, 24.7], [-5.57, -11.26, 7.09], [-7.06, -11.6, 7.59], [-7.78, -13.1, 7.52], [-7.54, -0.37, 7.55], [-4.99, -8.51, 7.58], [-4.86, -10.15, 8.11], [-8.01, -10.44, 8.39], [-5.57, -10.2, 9.72], [-7.25, -9.83, 9.84], [-7.52, -8.17, 10.03], [-5.05, -0.04, 10.33], [-5.06, -12.81, 10.61], [-4.83, -11.15, 10.95], [-8.0, -10.75, 11.11], [-5.57, -10.77, 12.46], [-7.25, -11.12, 12.62], [-7.53, -12.74, 13.0], [-7.5, 0.0, 13.14], [-5.11, -8.16, 13.28], [-4.83, -9.78, 13.67], [-7.99, -10.14, 13.82], [-5.57, -10.14, 15.19], [-7.25, -9.78, 15.34], [-7.53, -8.16, 15.73], [-5.08, 0.0, 15.87], [-5.11, -12.74, 16.01], [-4.83, -11.12, 16.39], [-7.99, -10.77, 16.55], [-5.57, -10.77, 17.91], [-7.25, -11.12, 18.06], [-7.53, -12.74, 18.45], [-7.5, 0.0, 18.59], [-5.11, -8.16, 18.73], [-4.83, -9.78, 19.12], [-7.99, -10.14, 19.27], [-5.57, -10.14, 20.63], [-7.24, -9.74, 20.77], [-7.45, -8.09, 21.12], [-5.04, -13.89, 21.38], [-5.11, -12.72, 21.71], [-4.83, -11.06, 21.89], [-7.98, -10.7, 22.0], [-5.57, -10.53, 23.39], [-7.26, -10.84, 23.57], [-7.45, -12.48, 24.08], [-7.23, -13.65, 23.9], [-5.29, -8.0, 24.64], [-4.75, -9.65, 24.64], [-8.03, -9.77, 24.62], [-3.19, -2.59, 37.71], [-2.23, -5.38, 37.48], [-0.29, -3.99, 35.77], [-1.25, -1.2, 35.73], [-3.19, -2.58, 33.93], [-2.22, -5.37, 33.93], [-0.29, -3.98, 32.13], [-1.25, -1.19, 32.13], [-3.33, -2.46, 30.18], [-2.32, -5.22, 30.46], [-0.05, -4.05, 28.53], [-1.23, -1.03, 28.4], [-1.6, -6.72, 26.97], [-2.9, -4.25, 27.67], [-5.12, -10.96, 37.71], [-4.16, -13.74, 37.48], [-2.22, -12.35, 35.77], [-3.19, -9.56, 35.73], [-5.13, -10.95, 33.93], [-4.16, -13.73, 33.93], [-2.22, -12.34, 32.13], [-3.19, -9.56, 32.13], [-5.2, -10.93, 30.26], [-4.09, -13.62, 30.16], [-2.15, -12.01, 28.23], [-3.58, -9.13, 28.6], [-3.66, -1.8, 26.36], [-4.11, -12.96, 26.33], [-7.05, -5.38, 37.71], [-6.09, -8.17, 37.48], [-4.16, -6.77, 35.77], [-5.12, -3.99, 35.73], [-7.06, -5.37, 33.93], [-6.09, -8.16, 33.93], [-4.15, -6.77, 32.13], [-5.12, -3.98, 32.13], [-6.84, -5.17, 30.12], [-6.09, -8.09, 30.36], [-4.84, -6.57, 28.01], [-5.87, -3.99, 26.89], [-5.71, -10.64, 26.83], [-7.27, -8.26, 25.99], [-8.99, -13.74, 37.71], [-8.03, -2.6, 37.48], [-6.09, -1.2, 35.77], [-7.05, -12.35, 35.73], [-8.99, -13.73, 33.93], [-8.03, -2.58, 33.93], [-6.09, -1.19, 32.13], [-7.05, -12.34, 32.13], [-9.09, -13.65, 30.32], [-7.85, -2.44, 30.12], [-5.88, -1.39, 28.18], [-6.98, -12.7, 28.53], [-8.23, -5.58, 26.51], [-9.07, -2.14, 26.26], [-1.25, -8.17, 37.71], [-0.29, -10.96, 37.48], [-8.03, -9.56, 35.77], [-8.99, -6.77, 35.73], [-1.26, -8.16, 33.93], [-0.29, -10.95, 33.93], [-8.02, -9.56, 32.13], [-8.99, -6.77, 32.13], [-1.52, -8.03, 30.32], [-0.41, -10.8, 30.33], [-8.13, -9.92, 28.39], [-8.82, -7.13, 28.99], [-9.31, -12.77, 26.48], [-1.71, -9.54, 26.4]], "relaxed_positions_A": [[-3.15, -4.29, 7.09], [-4.64, -4.64, 7.59], [-5.37, -6.13, 7.52], [-5.12, -7.33, 7.55], [-2.57, -1.54, 7.58], [-2.44, -3.18, 8.11], [-5.59, -3.47, 8.39], [-3.16, -3.23, 9.72], [-4.83, -2.87, 9.84], [-5.11, -1.2, 10.03], [-2.63, -7.01, 10.33], [-2.65, -5.84, 10.61], [-2.41, -4.18, 10.95], [-5.58, -3.78, 11.11], [-3.15, -3.8, 12.46], [-4.83, -4.15, 12.62], [-5.11, -5.77, 13.0], [-5.08, -6.97, 13.14], [-2.69, -1.2, 13.28], [-2.41, -2.82, 13.67], [-5.57, -3.17, 13.82], [-3.15, -3.17, 15.19], [-4.83, -2.82, 15.34], [-5.11, -1.2, 15.73], [-2.66, -6.97, 15.87], [-2.69, -5.77, 16.01], [-2.41, -4.15, 16.39], [-5.57, -3.8, 16.55], [-3.15, -3.8, 17.91], [-4.83, -4.15, 18.06], [-5.11, -5.77, 18.45], [-5.08, -6.97, 18.59], [-2.69, -1.2, 18.73], [-2.41, -2.82, 19.12], [-5.57, -3.17, 19.27], [-3.17, -3.17, 20.63], [-4.83, -2.77, 20.78], [-5.06, -1.11, 21.07], [-2.65, -6.93, 21.37], [-2.66, -5.75, 21.63], [-2.42, -4.09, 21.89], [-5.57, -3.7, 22.04], [-3.16, -3.62, 23.39], [-4.83, -4.0, 23.59], [-4.91, -5.7, 23.94], [-5.05, -6.85, 24.22], [-2.37, -0.93, 23.49], [-2.33, -2.44, 24.38], [-5.66, -3.19, 24.83], [-0.73, -11.26, 7.09], [-2.22, -11.6, 7.59], [-2.95, -13.1, 7.52], [-2.7, -0.37, 7.55], [-0.15, -8.51, 7.58], [-0.02, -10.15, 8.11], [-3.17, -10.44, 8.39], [-0.74, -10.2, 9.72], [-2.42, -9.83, 9.84], [-2.69, -8.17, 10.03], [-0.22, -0.04, 10.33], [-0.23, -12.81, 10.61], [-9.67, -11.15, 10.95], [-3.16, -10.75, 11.11], [-0.74, -10.77, 12.46], [-2.41, -11.12, 12.62], [-2.69, -12.74, 13.0], [-2.66, 0.0, 13.14], [-0.27, -8.16, 13.28], [-9.66, -9.78, 13.67], [-3.15, -10.14, 13.82], [-0.74, -10.14, 15.19], [-2.41, -9.78, 15.34], [-2.69, -8.16, 15.73], [-0.24, 0.0, 15.87], [-0.27, -12.74, 16.01], [-9.66, -11.12, 16.39], [-3.15, -10.77, 16.55], [-0.74, -10.77, 17.91], [-2.41, -11.12, 18.06], [-2.69, -12.74, 18.45], [-2.66, 0.0, 18.59], [-0.27, -8.16, 18.73], [-9.66, -9.78, 19.12], [-3.15, -10.14, 19.27], [-0.74, -10.13, 20.63], [-2.41, -9.75, 20.78], [-2.7, -8.11, 21.13], [-0.19, -13.89, 21.32], [-0.26, -12.72, 21.58], [-9.66, -11.07, 21.86], [-3.16, -10.73, 21.99], [-0.74, -10.66, 23.36], [-2.43, -10.94, 23.54], [-2.77, -12.55, 24.08], [-2.53, -13.7, 23.74], [-0.22, -7.93, 23.65], [0.0, -9.48, 24.4], [-3.1, -9.87, 24.67], [-7.99, -4.29, 7.09], [-9.48, -4.64, 7.59], [-0.53, -6.13, 7.52], [-0.29, -7.33, 7.55], [-7.4, -1.54, 7.58], [-7.27, -3.18, 8.11], [-0.75, -3.47, 8.39], [-7.99, -3.23, 9.72], [-9.67, -2.87, 9.84], [-0.27, -1.2, 10.03], [-7.47, -7.01, 10.33], [-7.48, -5.84, 10.61], [-7.25, -4.18, 10.95], [-0.75, -3.78, 11.11], [-7.99, -3.8, 12.46], [-9.66, -4.15, 12.62], [-0.27, -5.77, 13.0], [-0.24, -6.97, 13.14], [-7.53, -1.2, 13.28], [-7.25, -2.82, 13.67], [-0.74, -3.17, 13.82], [-7.99, -3.17, 15.19], [-9.66, -2.82, 15.34], [-0.27, -1.2, 15.73], [-7.5, -6.97, 15.87], [-7.53, -5.77, 16.01], [-7.25, -4.15, 16.39], [-0.74, -3.8, 16.55], [-7.99, -3.8, 17.91], [-9.66, -4.15, 18.06], [-0.27, -5.77, 18.45], [-0.24, -6.97, 18.59], [-7.53, -1.2, 18.73], [-7.25, -2.82, 19.12], [-0.74, -3.17, 19.27], [-7.99, -3.19, 20.62], [-9.66, -2.78, 20.77], [-0.18, -1.13, 21.07], [-7.46, -6.91, 21.39], [-7.51, -5.75, 21.71], [-7.25, -4.08, 21.91], [-0.75, -3.7, 22.01], [-8.02, -3.55, 23.36], [-0.01, -3.9, 23.57], [-0.25, -5.54, 24.02], [-0.22, -6.73, 23.81], [-6.99, -0.9, 23.74], [-7.17, -2.47, 24.46], [-0.75, -2.91, 24.72], [-5.57, -11.26, 7.09], [-7.06, -11.6, 7.59], [-7.78, -13.1, 7.52], [-7.54, -0.37, 7.55], [-4.99, -8.51, 7.58], [-4.86, -10.15, 8.11], [-8.01, -10.44, 8.39], [-5.57, -10.2, 9.72], [-7.25, -9.83, 9.84], [-7.52, -8.17, 10.03], [-5.05, -0.04, 10.33], [-5.06, -12.81, 10.61], [-4.83, -11.15, 10.95], [-8.0, -10.75, 11.11], [-5.57, -10.77, 12.46], [-7.25, -11.12, 12.62], [-7.53, -12.74, 13.0], [-7.5, 0.0, 13.14], [-5.11, -8.16, 13.28], [-4.83, -9.78, 13.67], [-7.99, -10.14, 13.82], [-5.57, -10.14, 15.19], [-7.25, -9.78, 15.34], [-7.53, -8.16, 15.73], [-5.08, 0.0, 15.87], [-5.11, -12.74, 16.01], [-4.83, -11.12, 16.39], [-7.99, -10.77, 16.55], [-5.57, -10.77, 17.91], [-7.25, -11.12, 18.06], [-7.53, -12.74, 18.45], [-7.5, 0.0, 18.59], [-5.11, -8.16, 18.73], [-4.83, -9.78, 19.12], [-7.99, -10.14, 19.27], [-5.58, -10.14, 20.63], [-7.24, -9.73, 20.77], [-7.45, -8.08, 21.09], [-5.07, -13.88, 21.37], [-5.14, -12.72, 21.68], [-4.84, -11.06, 21.89], [-7.99, -10.69, 22.0], [-5.58, -10.54, 23.39], [-7.27, -10.85, 23.58], [-7.49, -12.49, 24.06], [-7.22, -13.66, 23.88], [-5.29, -8.0, 24.58], [-4.76, -9.67, 24.64], [-8.02, -9.79, 24.65], [-3.25, -2.49, 37.71], [-2.29, -5.28, 37.49], [-0.36, -3.88, 35.78], [-1.32, -1.09, 35.73], [-3.26, -2.48, 33.93], [-2.29, -5.27, 33.93], [-0.35, -3.88, 32.13], [-1.32, -1.09, 32.13], [-3.33, -2.49, 30.21], [-2.29, -5.25, 30.47], [-0.05, -3.96, 28.5], [-1.34, -0.96, 28.4], [-1.59, -6.64, 27.02], [-2.94, -4.2, 27.74], [-5.19, -10.85, 37.71], [-4.23, -13.64, 37.49], [-2.29, -12.24, 35.78], [-3.25, -9.46, 35.73], [-5.19, -10.84, 33.93], [-4.22, -13.63, 33.93], [-2.29, -12.24, 32.13], [-3.25, -9.45, 32.13], [-5.16, -10.93, 30.22], [-4.14, -13.65, 30.31], [-1.99, -11.87, 28.11], [-3.61, -9.12, 28.53], [-3.7, -1.81, 26.36], [-4.1, -13.01, 26.52], [-7.12, -5.27, 37.71], [-6.16, -8.06, 37.49], [-4.22, -6.67, 35.78], [-5.19, -3.88, 35.73], [-7.13, -5.27, 33.93], [-6.16, -8.05, 33.93], [-4.22, -6.66, 32.13], [-5.19, -3.88, 32.13], [-6.92, -5.14, 30.15], [-6.08, -8.12, 30.41], [-4.87, -6.55, 28.04], [-5.93, -4.02, 26.89], [-5.63, -10.67, 26.82], [-7.22, -8.32, 26.07], [-9.06, -13.64, 37.71], [-8.1, -2.49, 37.49], [-6.16, -1.09, 35.78], [-7.12, -12.24, 35.73], [-9.06, -13.63, 33.93], [-8.09, -2.48, 33.93], [-6.16, -1.09, 32.13], [-7.12, -12.24, 32.13], [-9.09, -13.61, 30.3], [-7.93, -2.39, 30.18], [-5.92, -1.46, 28.24], [-6.91, -12.71, 28.51], [-8.24, -5.66, 26.54], [-9.1, -2.09, 26.25], [-1.32, -8.06, 37.71], [-0.36, -10.85, 37.49], [-8.09, -9.46, 35.78], [-9.06, -6.67, 35.73], [-1.33, -8.05, 33.93], [-0.36, -10.84, 33.93], [-8.09, -9.45, 32.13], [-9.06, -6.66, 32.13], [-1.55, -8.05, 30.32], [-0.42, -10.81, 30.35], [-8.14, -9.99, 28.41], [-8.83, -7.14, 29.03], [-9.19, -12.9, 26.58], [-1.72, -9.41, 26.34]], "largest_force_eV_per_A": 0.048}, "notes_on_the_results": {"warnings": ["The joined cell has rearranged, moving an atom of In in HgIn by 2.0 Å, and another search could end elsewhere.", "The crystals have begun to react or mix, and the values include that. These atoms have lost at least half of their shortest bonds to their own crystal, and are bonded to the other: 1 In of HgIn (from Hg to N).", "In the joined cell, through much of the slab of HgIn, some distances between neighbours have changed by about 0.4 Å beyond any strain, so it may no longer have the structure that is named."]}, "run_times": ["structure search with the learned potential PET-MAD and D3 (266 atoms): 1,083 s on 16 vCPUs (AMD EPYC).", "r²SCAN+rVV10 potentials and edges of a bulk crystal in our DFT code (14 atoms): 5 s on 16 vCPUs (AMD EPYC).", "HSE06 band edges of a bulk crystal in our DFT code (14 atoms): 16 s on 16 vCPUs (AMD EPYC).", "r²SCAN+rVV10 relaxation of a slab in our DFT code, 3 runs (70 to 266 atoms): 47 to 2,433 s each on 16 vCPUs (AMD EPYC, Intel Xeon).", "r²SCAN+rVV10 single point of a slab in our DFT code, 3 runs (70 to 266 atoms): 110 to 729 s each on 16 vCPUs (Intel Xeon)."]}